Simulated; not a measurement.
{"material": "Im-3m Na(110) on P2₁ Te₂O₅(001)", "family": "metals on semiconductors and insulators", "design": {"substrate": "Te2O5", "film": "Na", "fit": 1}, "method": "Our DFT code. r²SCAN+rVV10 with PAW at 480 eV and a dipole correction, on two stoichiometric slabs that meet at one interface, in vacuum. A metal's slab is about 12 Å thick, and another's about 18 to 22 Å, or less in the densest crystals. The learned potential PET-MAD, with D3, thins the strained film, relaxes each slab's far face, and searches the placings of a few stored endings. It moves a magnetic metal, and some other magnets, only as a whole, and those thin as a usual metal does. For up to three pairs of endings, DFT then relaxes up to 6 Å on each side of the interface, with the rest of the film rigid, and the same atoms of each slab alone. The values are those of the pair with the highest work of separation less the cost of its two cuts, which is the potential's less what the bare slabs gain in DFT. Band edges are the unstrained bulk crystals' in HSE06, plus spin–orbit shifts from r²SCAN in VASP where an element is as heavy as Cu (in a magnet, only with Se, Br, Te or I). They are lined up by the atoms' potentials in each slab's middle, and followed to the interface along any field there. Where a metal's carriers enter r²SCAN's own bands, they are read just behind the relaxed atoms. The crystals were relaxed once beforehand in VASP's r²SCAN+rVV10, and PET-MAD ranked their faces.", "check_against_measurements": {"summary": "The barriers were compared with published measurements on 249 pairs, whatever face was measured and with a pair's two barriers related by its measured gap, and were 0.45 eV off for electrons and 0.53 for holes (root mean square), with the largest misses on wide gaps. Their differences between two substrates under one metal beat predicting none, though for electrons only narrowly without the gaps of over 5 eV, but those between two metals on one substrate didn't: they were 0.44 eV off against 0.38, though 70% of those measured at 0.2 eV or more had the right sign. The works were compared with those of 62 pairs, mostly from liquid drops on ceramics or glass and then raised by 28% (the median by which the solid metals' calculated surface energies exceed their liquids' measured surface tensions), and were 0.76 J/m² too high on average, most of all on nitrides, SiC and diamond, and their differences were worse than predicting none (1.04 against 0.54 J/m²). The dipole is unchecked. Where two metals' barriers were calculated to differ by 0.65 eV or more, the measured difference was typically a third of that, so a ranking of metals is the calculation's, and may not hold in real contacts. The 25 electron barriers that were calculated at 0.6 eV or less, with 1.5 eV or more for holes, were 0.5 eV too low on average. About a fifth of the library was added after this comparison: most of its magnets, ordered alloys and semimetals, every crystal of over 24 atoms, and those with Pr, Nd or a noble gas. Eleven electron barriers with those metals, seven of them Cr's, were then 0.77 eV off, or 0.43 without Cr on BN, which was 2.2 eV too low. Three more were stopped unfinished.", "properties": {"electron barrier": {"bar": "missed, with an error in a change of substrate of 0.63 eV, against a bar of 0.40 and 1.31 for predicting no change", "least_change_taken_as_resolved": "0.65 eV"}, "hole barrier": {"bar": "missed, with an error in a change of substrate of 0.80 eV, against a bar of 0.40 and 1.71 for predicting no change", "least_change_taken_as_resolved": "0.8 eV"}}, "failed": {"a barrier's change between two metals on one substrate": "an error of 0.44 eV, against a bar of 0.40 and 0.38 for predicting no change", "work of separation": "an error in a change of 1.04 J/m², against a bar of 0.45 and 0.54 for predicting no change"}}, "known_limit": "Against measurements of liquid metals on crystals with a gap, this method's works of separation did worse than predicting no change. They are those of ideal, clean faces, and can be many times the measured ones, above all on diamond, SiC and nitrides.", "no_result": "In the learned potential PET-MAD the two crystals' atoms mix at once, so the search found no abrupt interface.", "run_times": ["HSE06 band edges of a bulk crystal in our DFT code (14 atoms): 17 s on 16 vCPUs (AMD EPYC).", "r²SCAN+rVV10 potentials and edges of a bulk crystal in our DFT code (14 atoms): 13 s on 16 vCPUs (AMD EPYC)."]}